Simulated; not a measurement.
{"series": "Substitutional Ga at the 1/2⟨110⟩ edge dislocation in fcc elements", "what_changes": "the host", "about": "These values are gathered from the members' own records, and the series may have further members that aren't given here. A pair of members is compared in the methods that have both. The methods disagree on it if two put it in opposite orders, each by more than any stated margin, and it's otherwise too close to tell if one is within that margin. Signs are counted likewise. A percentage is null where the mean size is within the margin. Agreement between methods doesn't show that they're right.", "quantities": [{"quantity": "the binding energy at the best place found, in eV (positive for attraction)", "methods_and_checks": ["Plane-wave PAW DFT, on periodic arrays of dislocations 1 to 4 nm apart. PBEsol relaxed the structures, or RPBE those of Fe, Co and Ni, and the other methods are single points. This kind of calculation narrowly missed its check against measurements. r²SCAN gave 9 of 13 bindings within a factor of 1.5 (median error 18%), while H in Al, N in Fe, O in Ta and Ag in Al were 36 to 70% too weak. Differences between like cases had 13 of 16 signs right, but a median error of 53%, where 50% was allowed. That covers only the hosts Al, Fe, Ni, Cu, Ag, Ta and W."], "members": [{"member": "Al", "PBEsol": 0.09, "r²SCAN": 0.1, "RPBE": 0.11}, {"member": "Ni"}, {"member": "Cu", "PBEsol": 0.13, "r²SCAN": 0.12, "RPBE": 0.11}, {"member": "Rh"}, {"member": "Pd", "PBEsol": 0.17, "RPBE": 0.15}, {"member": "Ag", "PBEsol": 0.13, "r²SCAN": 0.15, "RPBE": 0.12}, {"member": "Ir"}, {"member": "Pt"}, {"member": "Au", "note": "Its record lists doubts.", "PBEsol": 0.2}]}]}